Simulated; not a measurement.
{"series": "added HBr (3/2 for each (1×1) cell), on bare (10-10) faces of the class: nitride", "what_changes": "the material, and with it the slab's cell and thickness", "about": "These values are gathered from the members' own records, and the series may have further members that aren't given here. A pair of members is compared in the methods that have both. The methods disagree on it if two put it in opposite orders, each by more than any stated margin, and it's otherwise too close to tell if one is within that margin. Signs are counted likewise. A percentage is null where the mean size is within the margin. Agreement between methods doesn't show that they're right.", "quantities": [{"quantity": "the mean energy of HBr(g) → HBr(surface, split or whole), in eV", "methods_and_checks": ["r²SCAN+rVV10, on the lowest structures that a search on learned potentials and DFT's relaxations found. A mean or a change counts from the starting surface. RPBE, rev-vdW-DF2 and HSE06 are single points on the r²SCAN+rVV10 structures and lattice, and of those only rev-vdW-DF2 has dispersion. The cell keeps the untreated lattice, so a modified layer can be strained. Energies have no zero-point, thermal or spin–orbit terms, and none is a barrier. These values haven't been checked against measurements."], "members": [{"member": "bare AlN(10-10), at 9.7 per nm²", "note": "Back bonds broken in the cell: 3. Added atoms that lie beneath a neighbour, other than H on N, O or a halogen: 1. Atoms other than H, N, O, S and halogens that lie over 1.2 Å from the starting places that they best match: 1 Al (up to 5.6 Å; 1 lifted by over 1.5 Å, and at most 4.9). Still whole: 1 of the 9 HBr.", "r²SCAN+rVV10": -2.3, "RPBE": -1.71, "rev-vdW-DF2": -2.12, "HSE06": -2.06}, {"member": "bare GaN(10-10), at 9.1 per nm²", "note": "Back bonds broken in the cell: 3. Added atoms that lie beneath a neighbour, other than H on N, O or a halogen: 1. Atoms other than H, N, O, S and halogens that lie over 1.2 Å from the starting places that they best match: 1 Ga (up to 5.7 Å; 1 lifted by over 1.5 Å, and at most 4.9). Still whole: 1 of the 9 HBr.", "r²SCAN+rVV10": -2.29, "RPBE": -1.7, "rev-vdW-DF2": -2.1, "HSE06": -2.06}], "agreement": {"margin": 0.03, "all methods": {"on_each_member's_sign": {"agree": 2, "disagree": 0}, "on_each_pair's_order": {"agree": 0, "disagree": 0, "too_close_to_tell": 1}}, "RPBE against r²SCAN+rVV10": {"on_each_member's_sign": {"agree": 2, "disagree": 0}, "on_each_pair's_order": {"agree": 0, "disagree": 0, "too_close_to_tell": 1}, "mean_difference": 0.59, "mean_absolute_difference_as_percent_of_the_mean_size": 25.7, "mean_absolute_difference_in_changes_between_members_as_percent_of_their_mean_size": null}, "rev-vdW-DF2 against r²SCAN+rVV10": {"on_each_member's_sign": {"agree": 2, "disagree": 0}, "on_each_pair's_order": {"agree": 0, "disagree": 0, "too_close_to_tell": 1}, "mean_difference": 0.185, "mean_absolute_difference_as_percent_of_the_mean_size": 8.1, "mean_absolute_difference_in_changes_between_members_as_percent_of_their_mean_size": null}, "HSE06 against r²SCAN+rVV10": {"on_each_member's_sign": {"agree": 2, "disagree": 0}, "on_each_pair's_order": {"agree": 0, "disagree": 0, "too_close_to_tell": 1}, "mean_difference": 0.235, "mean_absolute_difference_as_percent_of_the_mean_size": 10.2, "mean_absolute_difference_in_changes_between_members_as_percent_of_their_mean_size": null}}}, {"quantity": "the rise of the vacuum level over the slab's inside, in eV", "methods_and_checks": ["r²SCAN+rVV10, on the lowest structures that a search on learned potentials and DFT's relaxations found. A mean or a change counts from the starting surface. RPBE, rev-vdW-DF2 and HSE06 are single points on the r²SCAN+rVV10 structures and lattice, and of those only rev-vdW-DF2 has dispersion. The cell keeps the untreated lattice, so a modified layer can be strained. Energies have no zero-point, thermal or spin–orbit terms, and none is a barrier. These values haven't been checked against measurements. A rebuilt layer's shift of levels depends on the structure that its search ended in, which all the methods share. In 76 such layers a second search moved it by a mean 22% (0.24 eV) in r²SCAN+rVV10, and by up to 2 eV, with a change of sign. It moved 78 plain overlayers' shifts by a mean 4%, and seven of those by 0.05 to 0.5 eV."], "members": [{"member": "bare AlN(10-10), at 9.7 per nm²", "r²SCAN+rVV10": 2.65, "RPBE": 2.61, "rev-vdW-DF2": 2.43, "HSE06": 2.78}, {"member": "bare GaN(10-10), at 9.1 per nm²", "r²SCAN+rVV10": 1.79, "RPBE": 1.83, "rev-vdW-DF2": 1.61, "HSE06": 1.98}], "agreement": {"margin": 0.03, "all methods": {"on_each_member's_sign": {"agree": 2, "disagree": 0}, "on_each_pair's_order": {"agree": 1, "disagree": 0}}, "RPBE against r²SCAN+rVV10": {"on_each_member's_sign": {"agree": 2, "disagree": 0}, "on_each_pair's_order": {"agree": 1, "disagree": 0}, "mean_difference": 0.0, "mean_absolute_difference_as_percent_of_the_mean_size": 1.8, "mean_absolute_difference_in_changes_between_members_as_percent_of_their_mean_size": 9.3}, "rev-vdW-DF2 against r²SCAN+rVV10": {"on_each_member's_sign": {"agree": 2, "disagree": 0}, "on_each_pair's_order": {"agree": 1, "disagree": 0}, "mean_difference": -0.2, "mean_absolute_difference_as_percent_of_the_mean_size": 9.0, "mean_absolute_difference_in_changes_between_members_as_percent_of_their_mean_size": 4.7}, "HSE06 against r²SCAN+rVV10": {"on_each_member's_sign": {"agree": 2, "disagree": 0}, "on_each_pair's_order": {"agree": 1, "disagree": 0}, "mean_difference": 0.16, "mean_absolute_difference_as_percent_of_the_mean_size": 7.2, "mean_absolute_difference_in_changes_between_members_as_percent_of_their_mean_size": 7.0}}}]}